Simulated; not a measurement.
{"formula": "RaSnF4", "space_group": "P4/nmm", "property": "electric field gradients and quadrupole couplings", "method": {"name": "r²SCAN+rVV10", "program": "dft", "known_error": "In our tests on 74 crystals, 83 quadrupole couplings of various elements lay typically 10% from the measured ones, and within 25% four times in five, though small ones can be far off."}, "notes": ["The gradients are for atoms at rest. Vzz is the tensor's principal value of largest size. A site's number counts its element's sites in the structure's order.", "Spin–orbit coupling is left out, which can move the gradients at and beside Sn. In our tests it moved some heavy elements' by next to nothing, and Bi's in Bi₂Se₃ by over half.", "We haven't compared a gradient at Ra with measurement, so the known error doesn't cover it.", "The remaining notes are on the crystal's structure and ground state.", "Nearly all the compounds of Ra from which the hull is built are copies of like elements' compounds, so a missing competing phase is likelier than usual.", "The gap of a halide in r²SCAN+rVV10 is typically 25 to 35% too narrow, by our tests."], "structure": {"origin_choice": 2, "cell": {"a": 4.352, "c": 11.095}, "sites": [["Ra", "2c", 0.25, 0.25, 0.1425], ["Sn", "2c", 0.25, 0.25, 0.6157], ["F", "2a", 0.75, 0.25, 0], ["F", "2c", 0.25, 0.25, 0.803], ["F", "4f", 0.75, 0.25, 0.3264]], "relaxed_in": "r²SCAN+rVV10", "starting_structure": "a guess, made by putting other elements into another crystal's structure, with its cell estimated from like compounds, by learned potentials and a fit to DFT's volumes"}, "values": {"sites": {"Ra": {"Vzz_1e21_V_per_m2": 0.96, "asymmetry": 0.0}, "Sn": {"Vzz_1e21_V_per_m2": -25.0, "asymmetry": 0.0}, "F1": {"Vzz_1e21_V_per_m2": 0.47, "asymmetry": 0.0, "Vzz_axis": "along c"}, "F2": {"Vzz_1e21_V_per_m2": 7.87, "asymmetry": 0.0, "Vzz_axis": "along c (towards a neighbouring Sn)"}, "F3": {"Vzz_1e21_V_per_m2": 6.64, "asymmetry": 0.19, "Vzz_axis": "at right angles to c"}}}, "ground_state": {"method": "r²SCAN+rVV10", "program": "dft", "energy_above_hull_meV_per_atom": 0, "magnetic_order": "none"}, "notes_on_the_results": {"notes": ["By Löwdin's projections, F1's p orbital along the axis of Vzz holds 1.87 electrons, and the two across it 1.88 each on average; F2's p orbital along the axis of Vzz holds 1.79 electrons, and the two across it 1.91 each on average; F3's p orbital along the axis of Vzz holds 1.79 electrons, and the two across it 1.91 each on average. These counts move charge from anions to cations, so they compare only between sites with like neighbours, and to about 0.03 electron. In our tests an imbalance of under 0.2 electron followed the gradient poorly."]}, "run_times": {"this_property": ["r²SCAN+rVV10 single point with electric field gradients (12 atoms, 196 k-points): 15 s on 4 vCPUs (AMD EPYC).", "r²SCAN+rVV10 single point (12 atoms, 196 k-points): 18 s on 4 vCPUs (AMD EPYC).", "Together these used 2.2 vCPU-minutes."]}}